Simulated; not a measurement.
{"material": "Fddd Ag₂SeO₄(011) on F-43m CdSe(110)", "family": "junctions of semiconductors and insulators", "design": {"substrate": "CdSe F-43m", "film": "Ag2SeO4", "fit": 1}, "method": "One abrupt interface between two stoichiometric slabs in vacuum, at 0 K, with the film strained to the substrate. Indices are on the axes of each space group's standard setting. Each crystal was relaxed beforehand in r²SCAN+rVV10 in VASP. The learned potential PET-MAD ranked its faces and endings, and with D3 chose the arrangement, and but for magnetic metals and some other magnets set the film's thinning and inner displacements and each slab's far face, which DFT holds as they are. r²SCAN+rVV10 in our DFT code (PAW, 480 eV, dipole correction) relaxed up to 6 Å on each side of the interface, and the same atoms of each slab alone, for up to three pairs of endings. The values are those of the pair with the highest work of separation less the cost of its two cuts, which is the potential's less what the bare slabs gain in DFT. Band edges are those of the unstrained bulk crystals in HSE06, plus any spin–orbit shift from r²SCAN in VASP, lined up by the atoms' potentials in each slab's middle, and followed to the interface along any field there.", "check_against_measurements": {"summary": "The valence offsets were compared with published measurements on 103 pairs, whatever face was measured, and the conduction offsets on 40, many of them derived from measured gaps. They were 0.91 and 0.93 eV off (root mean square). Half of the valence offsets were within 0.38 eV, but 19 missed by over 1 eV, and the worst by 3.9 eV. Sorted afterwards, those with a face that is said to be made neutral by a partly filled plane, or with a warning of a field, did no better than predicting no change, and those with a gap of over 6 eV were about 1.2 eV off. The work and the dipole are unchecked. About a fifth of the library was added after this comparison: most of its magnets, ordered alloys and semimetals, every crystal of over 24 atoms, and those with Pr, Nd or a noble gas.", "properties": {"valence offset": {"bar": "missed, with a mean error in a change of 0.92 eV, against a bar of 0.35 and 1.76 for predicting no change", "least_change_taken_as_resolved": "0.95 eV"}, "conduction offset": {"bar": "missed, with a mean error in a change of 0.70 eV, against a bar of 0.35 and 1.42 for predicting no change", "least_change_taken_as_resolved": "0.95 eV"}}}, "known_limit": "Our DFT code often warns that a k-mesh, which is shifted off Γ, lacks the crystal's symmetry. For 107 bulk crystals with that warning, the HSE06 gaps were within 0.1 eV of VASP's. Its effect on the slabs is untested.", "warnings": ["Nothing tests how far the two crystals would react in time, or whether this interface could be grown. Other faces, endings or oxygen contents can give very different values."], "substrate": {"formula": "CdSe", "space_group": "F-43m", "lattice_lengths_A": [6.111, 6.111, 6.111], "face": "(110)", "cells_in_the_ending": 1, "outer_planes_before_relaxing": "CdSe, CdSe at 2.2 Å", "on_the_relaxed_bare_face": "each element's outermost atom lies at a depth of 0.0 Å for Se and 0.7 Å for Cd", "hse06_gap_eV": 1.39, "r2scan_rvv10_gap_without_spin_orbit_coupling_eV": 1.01, "spin_orbit_coupling_included": true, "bare_ionisation_energy_eV": 6.18, "bare_electron_affinity_eV": 4.79}, "film": {"formula": "Ag2SeO4", "space_group": "Fddd", "lattice_lengths_A": [5.957, 10.39, 12.924], "face": "(011)", "cells_in_the_ending": 1, "outer_planes_before_relaxing": "Ag₂O₂, Se₂O₂ at 1.4 Å, O₂ at 1.7 Å, Ag₂O₂ at 2.9 Å", "on_the_relaxed_bare_face": "each element's outermost atom lies at a depth of 0.0 Å for O, 0.6 Å for Ag and 1.2 Å for Se", "note": "The lattice lengths are the unstrained crystal's, and the bare levels the strained film's.", "hse06_gap_eV": 2.03, "r2scan_rvv10_gap_without_spin_orbit_coupling_eV": 0.72, "spin_orbit_coupling_included": true, "bare_ionisation_energy_eV": 7.17, "bare_electron_affinity_eV": 5.13}, "fit": "1 cell of Ag₂SeO₄(011) on 2 of CdSe(110), with [100] along [001], in 52.8 Å² and 128 atoms; the film is strained by +4.2% and +2.6% in the plane and −6.2% along its normal", "values": {"valence_offset_eV": -0.95, "conduction_offset_eV": -0.3, "work_of_separation_J_per_m2": 0.7, "shortest_distance_across_A": 2.32, "interface_dipole_eV": 0.04, "alignment": "staggered (type II), with the lower conduction edge in Ag₂SeO₄ and the higher valence edge in CdSe"}, "standard_errors": {}, "definitions": {"valence_offset_eV": "The film's valence edge less the substrate's.", "conduction_offset_eV": "The film's conduction edge less the substrate's.", "work_of_separation_J_per_m2": "The energy to part the interface into two relaxed slabs, with the film still strained.", "shortest_distance_across_A": "The shortest distance between an atom of the substrate and one of the film.", "interface_dipole_eV": "How far joining raises the film's levels against the substrate's, from where a common vacuum level puts them."}, "search": ["the learned potential PET-MAD, with D3's dispersion, relaxed 32 placings, and has a work of separation of 0.70 J/m² for this one", "CdSe ends, before relaxing and in one cell of its face, in CdSe, CdSe at 2.2 Å", "Ag₂SeO₄ ends, before relaxing and in one cell of its face, in Ag₂O₂, Se₂O₂ at 1.4 Å, O₂ at 1.7 Å, Ag₂O₂ at 2.9 Å"], "other_endings": [], "bonding": "shortest distance across 2.32 Å (O–Cd, the film's atom first); contacts within 1.17 times their covalent radii and 0.7 Å of both atoms' shortest: O–Cd 3.8 per nm² at 2.32–2.34 Å, Ag–Se 3.8 per nm² at 2.58–2.66 Å", "structure": {"cell_A": [[0.0, 6.111, 0.0], [-8.642, 0.0, 0.0], [0.0, 0.0, 60.48]], "symbols": "Cd Se Cd Se Cd Se Cd Se Cd Se Cd Se Cd Se Cd Se Cd Se Cd Se Cd Se Cd Se Cd Se Cd Se Cd Se Cd Se Cd Se Cd Se Cd Se Cd Se Cd Se Cd Se Ag Ag O O O O Se Se O O O O Ag Ag Ag Ag O O O O Se Se O O O O Ag Ag Ag Ag O O O O Se Se O O O O Ag Ag Ag Ag O O O O Se Se O O O O Ag Ag Ag Ag O O O O Se Se O O O O Ag Ag Ag Ag O O O O Se Se O O O O Ag Ag", "substrate_atoms": 44, "positions_from_the_learned_potential_A": [[-4.32, 0.48, 8.32], [-2.15, 1.69, 7.59], [-2.16, 3.07, 9.82], [-4.32, 4.6, 9.99], [-4.32, 0.04, 12.14], [-2.16, 1.57, 12.05], [-2.16, 3.06, 14.25], [-4.32, 4.58, 14.25], [-4.32, 0.0, 16.41], [-2.16, 1.53, 16.41], [-2.16, 3.06, 18.57], [-4.32, 4.58, 18.57], [-4.32, 0.0, 20.73], [-2.16, 1.53, 20.73], [-2.16, 3.06, 22.89], [-4.32, 4.58, 22.89], [-4.33, 0.0, 25.05], [-2.16, 1.52, 25.02], [-2.14, 3.02, 27.21], [-4.3, 4.57, 27.19], [-4.39, 0.19, 29.14], [-2.18, 1.6, 29.37], [-8.64, 0.48, 8.32], [-6.48, 1.69, 7.59], [-6.48, 3.07, 9.82], [-8.64, 4.6, 9.99], [-8.64, 0.04, 12.14], [-6.48, 1.57, 12.05], [-6.48, 3.06, 14.25], [0.0, 4.58, 14.25], [0.0, 0.0, 16.41], [-6.48, 1.53, 16.41], [-6.48, 3.06, 18.57], [0.0, 4.58, 18.57], [0.0, 0.0, 20.73], [-6.48, 1.53, 20.73], [-6.48, 3.06, 22.89], [0.0, 4.58, 22.89], [-8.63, 0.01, 25.05], [-6.48, 1.54, 25.06], [-6.46, 3.04, 27.26], [-8.63, 4.56, 27.18], [-0.03, 0.14, 29.16], [-6.55, 1.63, 29.46], [-4.05, 4.23, 52.35], [-8.37, 5.94, 52.34], [-4.9, 2.3, 52.89], [-0.59, 1.77, 52.89], [-7.77, 3.85, 51.91], [-3.44, 0.21, 51.91], [-4.76, 1.2, 51.67], [-0.45, 2.86, 51.66], [-6.1, 0.23, 51.56], [-1.79, 3.83, 51.54], [-0.3, 2.03, 50.22], [-4.61, 2.02, 50.22], [-1.72, 6.04, 50.28], [-6.05, 4.11, 50.3], [-6.99, 1.18, 49.19], [-2.69, 2.86, 49.17], [-8.38, 5.28, 49.16], [-4.11, 4.88, 49.14], [-2.58, 0.64, 47.99], [-6.93, 3.34, 48.01], [-8.28, 4.31, 47.81], [-3.96, 5.85, 47.8], [-1.02, 3.41, 47.63], [-5.31, 0.7, 47.61], [-3.84, 4.89, 46.44], [-8.16, 5.24, 46.45], [-5.16, 2.85, 46.49], [-0.82, 1.23, 46.5], [-1.83, 4.25, 45.32], [-6.17, 5.87, 45.32], [-3.16, 2.2, 45.37], [-7.47, 1.86, 45.37], [-5.97, 3.69, 44.19], [-1.68, 0.29, 44.21], [-3.03, 1.25, 44.02], [-7.36, 2.79, 44.0], [-4.41, 0.35, 43.83], [-0.06, 3.76, 43.81], [-7.23, 1.84, 42.64], [-2.91, 2.19, 42.65], [-8.55, 5.9, 42.69], [-4.21, 4.29, 42.7], [-5.23, 1.2, 41.52], [-0.92, 2.81, 41.52], [-6.55, 5.26, 41.58], [-2.22, 4.91, 41.57], [-0.73, 0.64, 40.39], [-5.07, 3.34, 40.41], [-6.42, 4.31, 40.22], [-2.11, 5.85, 40.2], [-7.8, 3.41, 40.03], [-3.45, 0.7, 40.01], [-1.98, 4.89, 38.85], [-6.31, 5.24, 38.85], [-3.3, 2.85, 38.89], [-7.61, 1.23, 38.9], [-8.62, 4.25, 37.73], [-4.31, 5.87, 37.72], [-1.3, 2.2, 37.78], [-5.61, 1.86, 37.77], [-4.12, 3.69, 36.59], [-8.46, 0.29, 36.61], [-1.17, 1.25, 36.42], [-5.5, 2.79, 36.41], [-2.55, 0.35, 36.23], [-6.85, 3.76, 36.21], [-5.39, 1.84, 35.05], [-1.03, 2.23, 35.09], [-6.48, 5.86, 35.26], [-2.3, 4.27, 35.18], [-3.29, 1.31, 33.87], [-7.7, 2.8, 33.84], [-4.41, 5.32, 34.0], [-0.47, 4.71, 33.74], [-7.37, 0.51, 33.03], [-3.24, 3.32, 32.61], [-4.47, 4.43, 32.59], [-0.15, 5.87, 32.61], [-5.92, 3.65, 32.46], [-1.35, 0.88, 32.5], [-8.63, 5.07, 31.15], [-4.25, 5.49, 31.34], [-1.19, 3.05, 31.29], [-5.41, 1.43, 31.87]], "relaxed_positions_A": [[-4.32, 0.48, 8.32], [-2.15, 1.69, 7.59], [-2.16, 3.07, 9.82], [-4.32, 4.6, 9.99], [-4.32, 0.04, 12.14], [-2.16, 1.57, 12.05], [-2.16, 3.06, 14.25], [-4.32, 4.58, 14.25], [-4.32, 0.0, 16.41], [-2.16, 1.53, 16.41], [-2.16, 3.06, 18.57], [-4.32, 4.58, 18.57], [-4.32, 0.0, 20.73], [-2.16, 1.53, 20.73], [-2.16, 3.06, 22.89], [-4.32, 4.58, 22.89], [-4.33, -0.0, 25.04], [-2.16, 1.51, 25.03], [-2.14, 3.02, 27.2], [-4.31, 4.56, 27.2], [-4.42, 0.17, 29.14], [-2.2, 1.59, 29.37], [-8.64, 0.48, 8.32], [-6.48, 1.69, 7.59], [-6.48, 3.07, 9.82], [-8.64, 4.6, 9.99], [-8.64, 0.04, 12.14], [-6.48, 1.57, 12.05], [-6.48, 3.06, 14.25], [0.0, 4.58, 14.25], [0.0, 0.0, 16.41], [-6.48, 1.53, 16.41], [-6.48, 3.06, 18.57], [0.0, 4.58, 18.57], [0.0, 0.0, 20.73], [-6.48, 1.53, 20.73], [-6.48, 3.06, 22.89], [0.0, 4.58, 22.89], [-8.63, 0.0, 25.05], [-6.48, 1.54, 25.06], [-6.47, 3.04, 27.25], [-8.63, 4.55, 27.18], [-0.04, 0.11, 29.19], [-6.57, 1.63, 29.47], [-4.06, 4.23, 52.32], [-8.39, 5.94, 52.31], [-4.91, 2.29, 52.86], [-0.6, 1.76, 52.86], [-7.79, 3.85, 51.88], [-3.45, 0.2, 51.88], [-4.78, 1.2, 51.64], [-0.47, 2.86, 51.63], [-6.12, 0.23, 51.52], [-1.81, 3.83, 51.51], [-0.31, 2.03, 50.19], [-4.63, 2.02, 50.19], [-1.74, 6.04, 50.24], [-6.07, 4.11, 50.26], [-7.01, 1.17, 49.16], [-2.71, 2.85, 49.14], [-8.4, 5.28, 49.12], [-4.13, 4.88, 49.11], [-2.6, 0.63, 47.95], [-6.95, 3.34, 47.97], [-8.29, 4.3, 47.78], [-3.98, 5.84, 47.77], [-1.03, 3.4, 47.59], [-5.33, 0.7, 47.58], [-3.86, 4.89, 46.41], [-8.18, 5.24, 46.41], [-5.17, 2.85, 46.46], [-0.84, 1.23, 46.46], [-1.85, 4.25, 45.29], [-6.19, 5.86, 45.28], [-3.17, 2.2, 45.34], [-7.49, 1.85, 45.34], [-5.99, 3.69, 44.16], [-1.7, 0.28, 44.18], [-3.05, 1.25, 43.98], [-7.37, 2.79, 43.97], [-4.43, 0.35, 43.8], [-0.08, 3.76, 43.78], [-7.25, 1.83, 42.61], [-2.93, 2.19, 42.62], [-8.57, 5.9, 42.66], [-4.23, 4.29, 42.67], [-5.24, 1.19, 41.49], [-0.94, 2.81, 41.49], [-6.57, 5.26, 41.54], [-2.24, 4.91, 41.54], [-0.74, 0.63, 40.36], [-5.09, 3.34, 40.38], [-6.44, 4.3, 40.19], [-2.12, 5.84, 40.17], [-7.82, 3.4, 40.0], [-3.47, 0.7, 39.98], [-2.0, 4.89, 38.81], [-6.32, 5.24, 38.82], [-3.32, 2.85, 38.86], [-7.62, 1.23, 38.87], [-8.64, 4.25, 37.7], [-4.33, 5.86, 37.69], [-1.32, 2.2, 37.75], [-5.63, 1.85, 37.74], [-4.14, 3.69, 36.56], [-8.48, 0.28, 36.58], [-1.19, 1.25, 36.39], [-5.52, 2.79, 36.37], [-2.57, 0.35, 36.2], [-6.86, 3.76, 36.18], [-5.4, 1.84, 35.02], [-1.03, 2.22, 35.06], [-6.47, 5.85, 35.24], [-2.3, 4.26, 35.17], [-3.29, 1.36, 33.84], [-7.71, 2.8, 33.78], [-4.39, 5.34, 34.01], [-0.45, 4.73, 33.78], [-7.36, 0.53, 33.04], [-3.21, 3.38, 32.6], [-4.45, 4.48, 32.6], [-0.14, 5.87, 32.63], [-5.89, 3.69, 32.47], [-1.35, 0.86, 32.5], [-8.62, 5.04, 31.18], [-4.25, 5.56, 31.36], [-1.16, 3.04, 31.24], [-5.43, 1.47, 31.86]], "largest_force_eV_per_A": 0.032}, "run_times": ["structure search with the learned potential PET-MAD and D3 (128 atoms): 353 s on 16 vCPUs (AMD EPYC).", "r²SCAN+rVV10 potentials and edges of a bulk crystal in our DFT code, 2 runs (2 to 14 atoms): 6 to 7 s each on 16 vCPUs (AMD EPYC, Intel Xeon).", "HSE06 band edges of a bulk crystal in our DFT code, 2 runs (2 to 14 atoms): 11 to 20 s each on 16 vCPUs (AMD EPYC, Intel Xeon).", "r²SCAN+rVV10 relaxation of a slab in our DFT code, 3 runs (44 to 128 atoms): 37 to 543 s each on 16 vCPUs (AMD EPYC, Intel Xeon).", "r²SCAN+rVV10 single point of a slab in our DFT code, 3 runs (44 to 128 atoms): 63 to 515 s each on 16 vCPUs (AMD EPYC, Intel Xeon)."]}